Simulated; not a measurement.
{"material": "I4/mcm CuAl₂(211) on R-3m RbNdO₂(10-14)", "family": "metals on semiconductors and insulators", "design": {"substrate": "RbNdO2", "film": "CuAl2", "fit": 1}, "method": "One abrupt interface between two stoichiometric slabs in vacuum, at 0 K, with the film strained to the substrate. Indices are on the axes of each space group's standard setting. Each crystal was relaxed beforehand in r²SCAN+rVV10 in VASP. The learned potential PET-MAD ranked its faces and endings, and with D3 chose the arrangement, and but for magnetic metals and some other magnets set the film's thinning and inner displacements and each slab's far face, which DFT holds as they are. r²SCAN+rVV10 in our DFT code (PAW, 480 eV, dipole correction) relaxed up to 6 Å on each side of the interface, and the same atoms of each slab alone, for up to three pairs of endings. The values are those of the pair with the highest work of separation less the cost of its two cuts, which is the potential's less what the bare slabs gain in DFT. Band edges are those of the unstrained bulk crystals in HSE06, plus any spin–orbit shift from r²SCAN in VASP, lined up by the atoms' potentials in each slab's middle, and followed to the interface along any field there.", "check_against_measurements": {"summary": "The barriers were compared with published measurements on 249 pairs, whatever face was measured and with a pair's two barriers related by its measured gap, and were 0.45 eV off for electrons and 0.53 for holes (root mean square), with the largest misses on wide gaps. Their differences between two substrates under one metal beat predicting none, though for electrons only narrowly without the gaps of over 5 eV, but those between two metals on one substrate didn't: they were 0.44 eV off against 0.38, though 70% of those measured at 0.2 eV or more had the right sign. The works were compared with those of 62 pairs, mostly from liquid drops on ceramics or glass and then raised by 28% (the median by which the solid metals' calculated surface energies exceed their liquids' measured surface tensions), and were 0.76 J/m² too high on average, most of all on nitrides, SiC and diamond, and their differences were worse than predicting none (1.04 against 0.54 J/m²). The dipole is unchecked. Where two metals' barriers were calculated to differ by 0.65 eV or more, the measured difference was typically a third of that, so a ranking of metals is the calculation's, and may not hold in real contacts. The 25 electron barriers that were calculated at 0.6 eV or less, with 1.5 eV or more for holes, were 0.5 eV too low on average. About a fifth of the library was added after this comparison: most of its magnets, ordered alloys and semimetals, every crystal of over 24 atoms, and those with Pr, Nd or a noble gas. Eleven electron barriers with those metals, seven of them Cr's, were then 0.77 eV off, or 0.43 without Cr on BN, which was 2.2 eV too low. Three more were stopped unfinished.", "properties": {"electron barrier": {"bar": "missed, with an error in a change of substrate of 0.63 eV, against a bar of 0.40 and 1.31 for predicting no change", "least_change_taken_as_resolved": "0.65 eV"}, "hole barrier": {"bar": "missed, with an error in a change of substrate of 0.80 eV, against a bar of 0.40 and 1.71 for predicting no change", "least_change_taken_as_resolved": "0.8 eV"}}, "failed": {"a barrier's change between two metals on one substrate": "an error of 0.44 eV, against a bar of 0.40 and 0.38 for predicting no change", "work of separation": "an error in a change of 1.04 J/m², against a bar of 0.45 and 0.54 for predicting no change"}}, "known_limit": "Against measurements of liquid metals on crystals with a gap, this method's works of separation did worse than predicting no change. They are those of ideal, clean faces, and can be many times the measured ones, above all on diamond, SiC and nitrides.", "warnings": ["The 4f electrons of Nd are held in the core, as for a trivalent atom, by pslibrary's PAW files with an added f projector that was set by agreement with VASP.", "In real RbNdO₂, 4f levels can lie inside this gap, which may then be narrower by half an eV or more, and neither code has them.", "Nothing tests how far the two crystals would react in time, or whether this interface could be grown. Other faces, endings or oxygen contents can give very different values."], "substrate": {"formula": "RbNdO2", "space_group": "R-3m", "lattice_lengths_A": [3.634, 3.634, 19.558], "face": "(10-14)", "cells_in_the_ending": 1, "outer_planes_before_relaxing": "RbNdO, O at 0.5 Å, RbNdO at 2.8 Å", "on_the_relaxed_bare_face": "each element's outermost atom lies at a depth of 0.0 Å for Rb, 0.2 Å for O and 0.4 Å for Nd", "hse06_gap_eV": 4.79, "r2scan_rvv10_gap_without_spin_orbit_coupling_eV": 3.8, "spin_orbit_coupling_included": true, "bare_ionisation_energy_eV": 4.71, "bare_electron_affinity_eV": -0.08}, "film": {"formula": "CuAl2", "space_group": "I4/mcm", "lattice_lengths_A": [5.99, 5.99, 4.791], "face": "(211)", "cells_in_the_ending": 1, "outer_planes_before_relaxing": "CuAl, Al₂ at 0.6 Å, CuAl at 1.1 Å, CuAl at 2.4 Å", "on_the_relaxed_bare_face": "each element's outermost atom lies at a depth of 0.0 Å for Cu and 0.4 Å for Al", "note": "The lattice lengths are the unstrained crystal's, and the bare levels the strained film's.", "bare_work_function_eV": 4.23}, "fit": "3 cells of CuAl₂(211) on 4 of RbNdO₂(10-14), with [11-3] along [3-2-1-1], in 112.7 Å² and 202 atoms; the film is strained by +2.8% and −0.6% in the plane and −1.1% along its normal", "values": {"electron_barrier_eV": 1.66, "hole_barrier_eV": 3.13, "work_of_separation_J_per_m2": 1.03, "shortest_distance_across_A": 1.77, "interface_dipole_eV": 2.65}, "standard_errors": {}, "definitions": {"electron_barrier_eV": "The substrate's conduction edge less the Fermi level.", "hole_barrier_eV": "The Fermi level less the substrate's valence edge.", "work_of_separation_J_per_m2": "The energy to part the interface into two relaxed slabs, with the film still strained.", "shortest_distance_across_A": "The shortest distance between an atom of the substrate and one of the film.", "interface_dipole_eV": "How far joining raises the film's levels against the substrate's, from where a common vacuum level puts them."}, "search": ["the learned potential PET-MAD, with D3's dispersion, relaxed 32 placings, and has a work of separation of 1.13 J/m² for this one", "RbNdO₂ ends, before relaxing and in one cell of its face, in RbNdO, O at 0.5 Å, RbNdO at 2.8 Å", "CuAl₂ ends, before relaxing and in one cell of its face, in CuAl, Al₂ at 0.6 Å, CuAl at 1.1 Å, CuAl at 2.4 Å", "the potential has no spin, and was given La in place of Nd"], "other_endings": [], "bonding": "shortest distance across 1.77 Å (Al–O, the film's atom first); contacts within 1.17 times their covalent radii and 0.7 Å of both atoms' shortest: Al–O 1.8 per nm² at 1.77 Å, Cu–Nd 2.7 per nm² at 3.29–3.43 Å, Cu–Rb 5.3 per nm² at 3.35–3.94 Å, Al–Rb 5.3 per nm² at 3.38–3.99 Å, Al–Nd 4.4 per nm² at 3.53–3.69 Å", "structure": {"cell_A": [[3.634, 7.753, 0.0], [-10.902, 7.753, 0.0], [0.0, 0.0, 43.2]], "symbols": "O Rb Nd O O Rb Nd O O Rb Nd O O Rb Nd O O Rb Nd O O Rb Nd O O Rb Nd O O Rb Nd O O Rb Nd O O Rb Nd O O Rb Nd O O Rb Nd O O Rb Nd O O Rb Nd O O Rb Nd O O Rb Nd O O Rb Nd O O Rb Nd O O Rb Nd O O Rb Nd O O Rb Nd O O Rb Nd O O Rb Nd O O Rb Nd O O Rb Nd O O Rb Nd O O Rb Nd O O Rb Nd O Cu Al Al Al Al Cu Cu Al Al Al Al Cu Cu Al Al Al Al Cu Cu Al Al Al Al Cu Cu Al Al Al Al Cu Cu Al Al Al Al Cu Cu Al Al Al Al Cu Cu Al Al Al Al Cu Cu Al Al Al Al Cu Cu Al Al Al Al Cu Cu Al Al Al Al Cu Cu Al Al Al Al Cu Cu Al Al Al Al Cu Cu Al Al Al Al Cu Cu Al Al Al Al Cu", "substrate_atoms": 112, "positions_from_the_learned_potential_A": [[-9.09, 7.48, 7.17], [-7.26, 12.91, 6.94], [-7.27, 8.96, 7.29], [-5.45, 10.63, 7.48], [-7.27, 9.22, 9.64], [-9.08, 6.9, 9.92], [-5.45, 10.86, 9.87], [-3.63, 12.42, 10.15], [-5.45, 11.0, 12.39], [-7.27, 8.69, 12.62], [-7.27, 12.57, 12.62], [-5.45, 14.14, 12.86], [-7.27, 12.7, 15.03], [-5.45, 10.4, 15.27], [-9.08, 6.52, 15.27], [-3.63, 8.09, 15.51], [-9.08, 6.65, 17.68], [-7.27, 12.1, 17.92], [-7.27, 8.22, 17.92], [-5.45, 9.79, 18.15], [-7.28, 8.39, 20.39], [-5.42, 13.88, 20.73], [-5.45, 9.99, 20.65], [-3.65, 11.58, 20.93], [-5.47, 10.19, 23.0], [-7.19, 7.78, 23.4], [-3.53, 11.64, 23.39], [-5.41, 13.23, 24.15], [-5.45, 7.48, 7.17], [-3.63, 12.91, 6.94], [-3.64, 8.96, 7.29], [-1.82, 10.63, 7.48], [-3.63, 9.22, 9.64], [-5.45, 6.9, 9.92], [-1.82, 10.86, 9.87], [-3.63, 4.66, 10.15], [-1.82, 11.0, 12.39], [-3.63, 8.69, 12.62], [-3.63, 12.57, 12.62], [-5.45, 6.39, 12.86], [-3.63, 12.7, 15.03], [-1.82, 10.4, 15.27], [-5.45, 6.52, 15.27], [-0.0, 8.09, 15.51], [-5.45, 6.65, 17.68], [-3.63, 12.1, 17.92], [-3.63, 8.22, 17.92], [-1.82, 9.79, 18.15], [-3.66, 8.4, 20.36], [-5.4, 6.08, 20.62], [-1.82, 9.95, 20.65], [-3.63, 3.76, 20.91], [-1.83, 10.09, 23.01], [-3.65, 7.76, 23.56], [-3.63, 3.98, 23.38], [-5.47, 5.41, 23.25], [1.82, 7.48, 7.17], [0.0, 5.16, 6.94], [-0.0, 1.21, 7.29], [-9.09, 10.63, 7.48], [0.0, 1.46, 9.64], [1.82, 6.9, 9.92], [-9.09, 10.86, 9.87], [-7.27, 12.42, 10.15], [-9.08, 11.0, 12.39], [0.0, 0.94, 12.62], [0.0, 4.82, 12.62], [1.82, 6.39, 12.86], [0.0, 4.95, 15.03], [-9.08, 10.4, 15.27], [1.82, 6.52, 15.27], [-7.27, 8.09, 15.51], [1.82, 6.65, 17.68], [-0.0, 4.35, 17.92], [0.0, 0.47, 17.92], [-9.08, 9.79, 18.15], [0.04, 0.61, 20.39], [1.79, 6.14, 20.77], [-9.08, 10.0, 20.64], [-7.27, 11.67, 21.08], [-9.07, 10.18, 23.0], [-10.8, 7.87, 23.48], [-7.27, 11.54, 23.52], [1.73, 5.53, 24.04], [-1.82, 7.48, 7.17], [-3.63, 5.16, 6.94], [-0.0, 8.96, 7.29], [-1.82, 2.88, 7.48], [0.0, 9.22, 9.64], [-1.81, 6.9, 9.92], [-1.82, 3.1, 9.87], [-0.0, 4.66, 10.15], [-1.82, 3.24, 12.39], [-0.0, 8.69, 12.62], [-3.63, 4.82, 12.62], [-1.82, 6.39, 12.86], [-3.63, 4.95, 15.03], [-1.82, 2.64, 15.27], [-1.82, 6.52, 15.27], [-0.0, 0.34, 15.51], [-1.82, 6.65, 17.68], [-3.63, 4.35, 17.92], [-0.0, 8.22, 17.92], [-1.82, 2.04, 18.15], [0.01, 8.36, 20.36], [-1.84, 6.1, 20.62], [-1.82, 2.2, 20.65], [0.02, 3.83, 20.91], [-1.78, 2.32, 23.02], [-0.04, 7.92, 23.54], [-0.11, 3.93, 23.35], [-1.82, 5.42, 23.22], [-6.33, 9.15, 36.26], [-5.3, 13.39, 35.86], [-7.39, 11.26, 35.63], [-3.89, 8.67, 35.76], [-7.68, 14.62, 35.5], [-4.98, 10.95, 35.26], [2.31, 4.97, 34.03], [-6.19, 9.17, 33.79], [-8.58, 7.19, 33.47], [-6.15, 12.35, 33.33], [-3.71, 10.33, 33.11], [-7.39, 14.52, 32.89], [-9.79, 8.53, 31.72], [2.28, 4.96, 31.51], [-6.17, 10.72, 31.23], [2.33, 8.11, 31.1], [-6.13, 13.89, 30.79], [-3.73, 10.3, 30.6], [-7.35, 12.07, 29.45], [-9.83, 8.51, 29.22], [2.31, 6.48, 28.97], [-4.95, 11.63, 28.8], [-7.33, 9.61, 28.61], [-6.14, 13.83, 28.22], [-8.57, 7.88, 27.04], [-7.36, 11.96, 27.0], [-4.81, 10.14, 26.52], [3.54, 7.74, 26.85], [-5.08, 13.35, 25.89], [-7.22, 9.7, 26.16], [-1.48, 9.15, 36.26], [-4.09, 5.64, 35.86], [-2.55, 11.26, 35.63], [0.96, 8.67, 35.76], [-6.47, 6.87, 35.5], [-3.77, 3.19, 35.26], [-3.75, 12.72, 34.03], [-1.34, 9.17, 33.79], [-3.74, 7.19, 33.47], [-4.94, 4.6, 33.33], [-2.5, 2.58, 33.11], [-6.18, 6.77, 32.89], [-4.95, 8.53, 31.72], [-3.78, 12.71, 31.51], [-1.32, 10.72, 31.23], [-7.36, 8.11, 31.1], [-4.92, 6.13, 30.82], [-2.5, 2.56, 30.58], [-2.55, 12.08, 29.43], [-4.92, 8.51, 29.22], [-7.43, 6.48, 28.98], [-3.75, 3.95, 28.92], [-2.49, 9.74, 28.49], [-4.98, 6.12, 28.31], [-3.69, 7.89, 27.08], [-2.71, 12.16, 26.88], [0.02, 10.24, 26.67], [-6.14, 7.61, 26.79], [-3.4, 5.39, 26.58], [-2.36, 9.86, 26.01], [-0.27, 1.4, 36.26], [0.76, 5.64, 35.86], [-1.34, 3.51, 35.63], [-8.73, 8.67, 35.76], [-1.62, 6.87, 35.5], [1.07, 3.19, 35.26], [-2.54, 4.97, 34.03], [-0.13, 1.41, 33.79], [1.11, 7.19, 33.47], [-0.1, 4.6, 33.33], [-8.55, 10.33, 33.11], [-1.33, 6.77, 32.89], [-0.1, 8.53, 31.72], [-2.57, 4.96, 31.51], [-0.11, 2.96, 31.23], [-2.52, 8.11, 31.1], [-0.06, 6.14, 30.77], [-8.6, 10.3, 30.61], [-1.27, 4.36, 29.38], [-0.09, 8.53, 29.2], [-2.52, 6.52, 29.0], [1.14, 3.9, 28.81], [-1.28, 1.98, 28.48], [-0.04, 6.14, 28.2], [1.16, 7.92, 27.0], [-0.85, 4.27, 26.8], [-9.65, 10.16, 26.51], [-1.31, 7.75, 26.81], [1.61, 5.68, 25.81], [-1.23, 2.04, 25.95]], "relaxed_positions_A": [[-9.09, 7.48, 7.17], [-7.26, 12.91, 6.94], [-7.27, 8.96, 7.29], [-5.45, 10.63, 7.48], [-7.27, 9.22, 9.64], [-9.08, 6.9, 9.92], [-5.45, 10.86, 9.87], [-3.63, 12.42, 10.15], [-5.45, 11.0, 12.39], [-7.27, 8.69, 12.62], [-7.27, 12.57, 12.62], [-5.45, 14.14, 12.86], [-7.27, 12.7, 15.03], [-5.45, 10.4, 15.27], [-9.08, 6.52, 15.27], [-3.63, 8.09, 15.51], [-9.08, 6.65, 17.68], [-7.27, 12.1, 17.92], [-7.27, 8.22, 17.92], [-5.45, 9.79, 18.15], [-7.28, 8.38, 20.33], [-5.42, 13.83, 20.59], [-5.44, 9.93, 20.58], [-3.64, 11.5, 20.86], [-5.49, 10.11, 22.9], [-7.18, 7.72, 23.23], [-3.52, 11.56, 23.22], [-5.38, 13.11, 24.02], [-5.45, 7.48, 7.17], [-3.63, 12.91, 6.94], [-3.64, 8.96, 7.29], [-1.82, 10.63, 7.48], [-3.63, 9.22, 9.64], [-5.45, 6.9, 9.92], [-1.82, 10.86, 9.87], [-3.63, 4.66, 10.15], [-1.82, 11.0, 12.39], [-3.63, 8.69, 12.62], [-3.63, 12.57, 12.62], [-5.45, 6.39, 12.86], [-3.63, 12.7, 15.03], [-1.82, 10.4, 15.27], [-5.45, 6.52, 15.27], [0.0, 8.09, 15.51], [-5.45, 6.65, 17.68], [-3.63, 12.1, 17.92], [-3.63, 8.22, 17.92], [-1.82, 9.79, 18.15], [-3.66, 8.37, 20.32], [-5.41, 6.03, 20.52], [-1.82, 9.89, 20.58], [-3.63, 3.69, 20.83], [-1.84, 10.01, 22.94], [-3.67, 7.69, 23.4], [-3.64, 3.91, 23.18], [-5.46, 5.34, 23.13], [1.82, 7.48, 7.17], [0.0, 5.16, 6.94], [-0.0, 1.21, 7.29], [-9.09, 10.63, 7.48], [0.0, 1.46, 9.64], [1.82, 6.9, 9.92], [-9.09, 10.86, 9.87], [-7.27, 12.42, 10.15], [-9.08, 11.0, 12.39], [0.0, 0.94, 12.62], [0.0, 4.82, 12.62], [1.82, 6.39, 12.86], [0.0, 4.95, 15.03], [-9.08, 10.4, 15.27], [1.82, 6.52, 15.27], [-7.27, 8.09, 15.51], [1.82, 6.65, 17.68], [0.0, 4.35, 17.92], [0.0, 0.47, 17.92], [-9.08, 9.79, 18.15], [0.03, 0.59, 20.35], [1.77, 6.1, 20.67], [-9.08, 9.95, 20.57], [-7.27, 11.6, 20.97], [-9.05, 10.1, 22.91], [-10.79, 7.81, 23.31], [-7.26, 11.48, 23.32], [1.69, 5.41, 23.92], [-1.82, 7.48, 7.17], [-3.63, 5.16, 6.94], [-0.0, 8.96, 7.29], [-1.82, 2.88, 7.48], [0.0, 9.22, 9.64], [-1.81, 6.9, 9.92], [-1.82, 3.1, 9.87], [-0.0, 4.66, 10.15], [-1.82, 3.24, 12.39], [0.0, 8.69, 12.62], [-3.63, 4.82, 12.62], [-1.82, 6.39, 12.86], [-3.63, 4.95, 15.03], [-1.82, 2.64, 15.27], [-1.82, 6.52, 15.27], [0.0, 0.34, 15.51], [-1.82, 6.65, 17.68], [-3.63, 4.35, 17.92], [0.0, 8.22, 17.92], [-1.82, 2.04, 18.15], [0.01, 8.34, 20.33], [-1.85, 6.05, 20.53], [-1.82, 2.15, 20.58], [0.0, 3.75, 20.85], [-1.78, 2.24, 22.96], [-0.06, 7.83, 23.4], [-0.12, 3.85, 23.19], [-1.83, 5.35, 23.11], [-6.3, 9.11, 36.16], [-5.27, 13.35, 35.77], [-7.36, 11.22, 35.53], [-3.86, 8.63, 35.66], [-7.65, 14.58, 35.4], [-4.95, 10.91, 35.16], [2.34, 4.92, 33.93], [-6.16, 9.13, 33.69], [-8.56, 7.15, 33.37], [-6.12, 12.31, 33.23], [-3.68, 10.29, 33.01], [-7.36, 14.48, 32.79], [-9.76, 8.49, 31.62], [2.31, 4.92, 31.41], [-6.14, 10.68, 31.13], [2.36, 8.07, 31.0], [-6.13, 13.84, 30.66], [-3.72, 10.26, 30.5], [-7.34, 12.01, 29.31], [-9.82, 8.43, 29.12], [2.32, 6.47, 28.87], [-4.95, 11.57, 28.68], [-7.34, 9.54, 28.48], [-6.14, 13.76, 28.07], [-8.58, 7.8, 26.91], [-7.33, 11.85, 26.83], [-4.86, 10.04, 26.4], [3.52, 7.62, 26.67], [-5.03, 13.28, 25.75], [-7.24, 9.59, 26.01], [-1.45, 9.11, 36.16], [-4.06, 5.6, 35.77], [-2.52, 11.22, 35.53], [0.99, 8.63, 35.66], [-6.44, 6.82, 35.4], [-3.74, 3.15, 35.16], [-3.72, 12.68, 33.93], [-1.32, 9.13, 33.69], [-3.71, 7.15, 33.37], [-4.91, 4.56, 33.23], [-2.47, 2.54, 33.01], [-6.15, 6.73, 32.79], [-4.92, 8.49, 31.62], [-3.75, 12.67, 31.41], [-1.3, 10.68, 31.13], [-7.33, 8.07, 31.0], [-4.92, 6.08, 30.68], [-2.48, 2.52, 30.48], [-2.55, 12.02, 29.3], [-4.92, 8.45, 29.11], [-7.43, 6.46, 28.89], [-3.75, 3.88, 28.83], [-2.5, 9.66, 28.37], [-4.98, 6.05, 28.16], [-3.71, 7.81, 26.92], [-2.68, 12.05, 26.7], [-0.03, 10.18, 26.56], [-6.19, 7.44, 26.59], [-3.35, 5.27, 26.47], [-2.4, 9.74, 25.87], [-0.24, 1.36, 36.16], [0.79, 5.6, 35.77], [-1.31, 3.47, 35.53], [-8.7, 8.63, 35.66], [-1.59, 6.82, 35.4], [1.1, 3.15, 35.16], [-2.51, 4.92, 33.93], [-0.1, 1.37, 33.69], [1.13, 7.15, 33.37], [-0.07, 4.56, 33.23], [-8.52, 10.29, 33.01], [-1.3, 6.73, 32.79], [-0.07, 8.49, 31.62], [-2.54, 4.92, 31.41], [-0.08, 2.92, 31.13], [-2.49, 8.07, 31.0], [-0.06, 6.08, 30.65], [-8.58, 10.27, 30.5], [-1.26, 4.3, 29.25], [-0.07, 8.47, 29.11], [-2.53, 6.49, 28.91], [1.14, 3.85, 28.71], [-1.27, 1.9, 28.36], [-0.03, 6.08, 28.05], [1.14, 7.87, 26.87], [-0.82, 4.17, 26.66], [-9.67, 10.06, 26.41], [-1.32, 7.65, 26.66], [1.6, 5.57, 25.68], [-1.24, 1.94, 25.82]], "largest_force_eV_per_A": 0.07}, "run_times": ["structure search with the learned potential PET-MAD and D3 (202 atoms): 189 s on 16 vCPUs (Intel Xeon).", "r²SCAN+rVV10 potentials and edges of a bulk crystal in our DFT code (4 atoms): 4 s on 16 vCPUs (AMD EPYC).", "HSE06 band edges of a bulk crystal in our DFT code (4 atoms): 22 s on 16 vCPUs (AMD EPYC).", "r²SCAN+rVV10 relaxation of a slab in our DFT code, 3 runs (90 to 202 atoms): 89 to 1,593 s each on 16 vCPUs (Intel Xeon).", "r²SCAN+rVV10 single point of a slab in our DFT code (202 atoms): 574 s on 60 vCPUs (Intel Xeon).", "r²SCAN+rVV10 single point of a slab in our DFT code, 2 runs (90 to 112 atoms): 193 to 260 s each on 16 vCPUs (Intel Xeon)."]}